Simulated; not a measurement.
{"formula": "NiGaCr4Se8", "space_group": "F-43m", "property": "surface energy and band edges", "of": {"face": "(1 0 0)", "terminations": ["Ni, with Cr2Se4 at 1.27 Å beneath it as cut", "Cr2Se4, with Ga at 1.29 Å beneath it as cut"]}, "method": {"name": "r²SCAN on a slab, with HSE06 for the band edges that are marked so", "program": "dft", "known_error": "We haven't tested such a face's values against measurement."}, "notes": ["The slab was started in the crystal's magnetic order, and no other was tried at the face.", "The surface stress is rough: in our test on one face of a metal, it went from 0.8 to 1.9 N/m with the mesh and the thickness.", "The moments are sizes, for each element's outermost atoms, however deep those lie. Each is within a sphere whose radius is about 0.4 of its atom's shortest bond, so a change in that bond at the face changes the value by that alone.", "The cut breaks 7.2 Cr–Se (2.55 Å) and 3.6 Ni–Se (2.36 Å) bonds per nm², for the two new faces together.", "The slab's two sides differ, so its energy and stress are their means, and any pair of numbers is in the order of the terminations.", "The slab's atoms weren't shaken in DFT, so any distortion that orders the orbitals at the face may have been missed. In our tests with a U on six faces whose ions have a choice of orbitals, shaking lowered two surface energies, by 12 and 23%.", "The slab is bare and stoichiometric. A learned potential (PET-OMat) chose its cut and starting positions, from which r²SCAN relaxed it, with its middle held. A reconstruction may have been missed.", "The remaining notes are on the crystal's structure and ground state.", "r²SCAN's large moments can open a gap in a chalcogenide or pnictide of Fe, Co or Ni that is really a metal, as FeSe is, though a real gap may also be over twice as wide.", "r²SCAN can choose the wrong magnetic order, or give one to a crystal that really has none."], "caution": "Some of these results are doubtful; see the notes after them.", "structure": {"cell": {"a": 10.452}, "sites": [["Ni", "4a", 0, 0, 0], ["Ga", "4c", 0.25, 0.25, 0.25], ["Cr", "16e", 0.6301, 0.6301, 0.6301], ["Se", "16e", 0.3843, 0.3843, 0.3843], ["Se", "16e", 0.8699, 0.8699, 0.8699]], "relaxed_in": "r²SCAN", "starting_structure": "a guess, made by putting other elements into another crystal's structure, and relaxing or resizing it with learned potentials", "slab": {"atoms": 56, "thickness_A": 20.5, "surface_cell": {"a": 7.45, "b": 7.45, "gamma": 90.0}}}, "values": {"mean_surface_energy_J_per_m2": 0.56, "ionisation_energy_eV": null, "electron_affinity_eV": null, "mean_tensile_surface_stress_averaged_over_directions_N_per_m": 0.8, "outer_atoms_move_out_from_slab_middle_A": [{"Ni": -2.07}, {"Se": {"least": -0.04, "greatest": 0.08}, "Cr": -0.22}], "moment_within_spheres_of_topmost_atoms_μB": [{"Ni": 0.85, "Cr": 2.93}, {"Ni": 0.89, "Cr": 2.82}], "their_moment_within_spheres_in_the_crystal_μB": [{"Ni": 0.94, "Cr": 2.89}, {"Ni": 0.94, "Cr": 2.89}]}, "ground_state": {"method": "r²SCAN", "program": "dft", "energy_above_hull_meV_per_atom": 1, "magnetic_order": "antiferromagnetic"}, "notes_on_the_results": {"notes": ["Those differ slightly, which adds to the error of any difference between the runs, and can by itself fail a check.", "Once relaxed, the slab seems to have an electric field inside, which tilts its levels from one face to the other. So its levels are unreliable, and aren't given as values.", "Relaxing forms new Ni–Se bonds of 2.52 Å in place of severed ones.", "It moves Ni atoms by up to 2.1 Å, so the values are of a face that has rearranged, and may no longer end as it was cut.", "The slab has no gap. That may be because its faces have states of their own or charge passes between them, but also because its d or f electrons have filled other orbitals than in the crystal, so all its values are doubtful.", "Another cut of this face gives 0.51 J/m², as the mean of its two sides.", "The remaining notes are on the crystal's structure and ground state.", "In its magnetic order, a distortion strains the crystal by up to 1.8% and shifts atoms by up to 0.07 Å, which is averaged out in the structure that is given."]}, "run_times": {"this_property": ["The learned potential PET-OMat, first guess at the structure, which DFT may not use (28 atoms): 8 s on 4 vCPUs (Intel Xeon).", "The learned potential PET-OMat, screening and relaxations of candidate slabs, 5 runs: from 9 s (at most 96 atoms) to 3.4 min (at most 96 atoms, 5 faces) on 16 vCPUs, summing to 10 min.", "r²SCAN single point, 28 runs (spin-polarised): from 39 s (28 atoms, 4×4×4 k-mesh) to 20 min (168 atoms, 6 k-points, cell with vacuum) on 16 vCPUs, summing to 2.6 h.", "r²SCAN single point (28 atoms, 9 k-points, spin-polarised, cell with vacuum): 3.8 min on 4 vCPUs (Intel Xeon).", "r²SCAN single point (168 atoms, 20 k-points, spin-polarised, cell with vacuum): 44 min on 32 vCPUs (Intel Xeon).", "r²SCAN relaxation in a fixed cell, 12 runs (spin-polarised, cell with vacuum): from 31 s (28 atoms, 9 k-points, 6 steps) to 21 min (84 atoms, 15 k-points, 6 steps) on 16 vCPUs, summing to 94 min.", "r²SCAN relaxation in a fixed cell, 2 runs (168 atoms, spin-polarised, cell with vacuum): 22 min (4 k-points, 12 steps) and 28 min (9 k-points, 6 steps) on 32 vCPUs (Intel Xeon).", "HSE06 single point with band energies, 2 runs (28 atoms, 18 k-points, bands at 4 k-points, spin-polarised): 1.8 to 2.3 min each on 32 vCPUs (Intel Xeon).", "PBEsol+U single point, 6 runs (28 atoms, 4 k-points, spin-polarised): 11 to 19 s each on 4 vCPUs (AMD EPYC), summing to 99 s.", "PBEsol+U search for the lowest filling of the orbitals (28 atoms, 4 k-points, spin-polarised, light settings): 80 s on 16 vCPUs (AMD EPYC).", "r²SCAN single point with band energies (28 atoms, 18 k-points, bands at 1 k-point, spin-polarised): 2.7 min on 4 vCPUs (Intel Xeon).", "r²SCAN single point with band energies, 2 runs (spin-polarised): 20 s (28 atoms, 32 k-points, bands at 1 k-point) and 18 min (84 atoms, 40 k-points, bands at 14 k-points, cell with vacuum) on 16 vCPUs (Intel Xeon).", "HSE06 single point, 3 runs (spin-polarised, cell with vacuum): from 3.4 min (28 atoms, 9 k-points) to 51 min (56 atoms, 6 k-points) on 16 vCPUs, summing to 86 min.", "HSE06 single point (56 atoms, 6 k-points, spin-polarised, cell with vacuum): 24 min on 32 vCPUs (Intel Xeon).", "r²SCAN relaxation in a fixed cell (56 atoms, 6 k-points, spin-polarised, cell with vacuum, 7 steps): 94 min on 16 vCPUs (Intel Xeon).", "r²SCAN single point, out of memory (168 atoms, 20 k-points, spin-polarised, cell with vacuum): 45 s on 16 vCPUs (Intel Xeon).", "Together these used 189 vCPU-hours.", "These runs were for 5 cuts of its faces together."]}}